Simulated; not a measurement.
{"formula": "La6Al2SiS14", "space_group": "P3", "property": "infrared spectrum", "method": {"name": "r²SCAN, from the harmonic vibrations at Γ and the Born charges", "program": "dft", "known_error": "In our tests of r²SCAN on 200 measured infrared and Raman lines of 41 crystals, half of the frequencies were within 1.6% and nine in ten within 7%, soft ones worst, but no intensity was compared with a measurement."}, "notes": ["By symmetry, the optical modes are 22A + 22E, seen in both Raman and infrared spectra.", "Only a few kinds of bond are examined in naming a mode's motion, so it may also stretch others.", "The lines are at their harmonic, transverse frequencies. Stability away from Γ wasn't calculated. Intensities are areas, averaged over directions and for a mole of the formula as it's written. A relative one has the largest as 100. Brackets give the direction of the field that is absorbed. Only the main shares of the kinetic energy are given.", "The remaining notes are on the crystal's structure and ground state.", "The gap in r²SCAN is typically 20 to 30% too narrow, by our tests."], "values": {"infrared_active_lines": 44, "strongest_line_cm-1": 261, "its_intensity_km_per_mol": 1859, "total_intensity_km_per_mol": 12572, "highest_polar_longitudinal_frequency_cm-1": 554, "lines": [{"frequency_cm-1": 55, "symmetry": "A (∥ c)", "relative_intensity": 2, "raman_active": true, "kinetic_energy": "La 84%, S 15%"}, {"frequency_cm-1": 72, "symmetry": "E (⊥ c)", "relative_intensity": 1, "raman_active": true, "kinetic_energy": "La 89%"}, {"frequency_cm-1": 81, "symmetry": "E (⊥ c)", "relative_intensity": 0, "raman_active": true, "kinetic_energy": "La 87%"}, {"frequency_cm-1": 82, "symmetry": "A (∥ c)", "relative_intensity": 6, "raman_active": true, "kinetic_energy": "La 65%, S 28%"}, {"frequency_cm-1": 86, "symmetry": "E (⊥ c)", "relative_intensity": 0, "raman_active": true, "kinetic_energy": "La 82%, S 16%"}, {"frequency_cm-1": 90, "symmetry": "A (∥ c)", "relative_intensity": 0, "raman_active": true, "kinetic_energy": "La 77%"}, {"frequency_cm-1": 102, "symmetry": "A (∥ c)", "relative_intensity": 18, "raman_active": true, "kinetic_energy": "La 45%, S 45%"}, {"frequency_cm-1": 105, "symmetry": "E (⊥ c)", "relative_intensity": 0, "raman_active": true, "kinetic_energy": "La 83%"}, {"frequency_cm-1": 111, "symmetry": "E (⊥ c)", "relative_intensity": 0, "raman_active": true, "kinetic_energy": "La 84%"}, {"frequency_cm-1": 129, "symmetry": "A (∥ c)", "relative_intensity": 0, "raman_active": true, "kinetic_energy": "La 73%, S 24%"}, {"frequency_cm-1": 139, "symmetry": "E (⊥ c)", "relative_intensity": 36, "raman_active": true, "kinetic_energy": "S 65%, La 18%"}, {"frequency_cm-1": 146, "symmetry": "A (∥ c)", "relative_intensity": 43, "raman_active": true, "kinetic_energy": "S 46%, La 45%"}, {"frequency_cm-1": 147, "symmetry": "E (⊥ c)", "relative_intensity": 31, "raman_active": true, "kinetic_energy": "S 65%, La 20%"}, {"frequency_cm-1": 153, "symmetry": "E (⊥ c)", "relative_intensity": 41, "raman_active": true, "kinetic_energy": "S 69%, La 16%"}, {"frequency_cm-1": 162, "symmetry": "E (⊥ c)", "relative_intensity": 8, "raman_active": true, "kinetic_energy": "S 94%"}, {"frequency_cm-1": 167, "symmetry": "A (∥ c)", "relative_intensity": 4, "raman_active": true, "kinetic_energy": "La 79%, S 18%"}, {"frequency_cm-1": 168, "symmetry": "E (⊥ c)", "relative_intensity": 41, "raman_active": true, "kinetic_energy": "S 83%"}, {"frequency_cm-1": 171, "symmetry": "A (∥ c)", "relative_intensity": 0, "raman_active": true, "kinetic_energy": "S 63%, La 29%"}, {"frequency_cm-1": 182, "symmetry": "E (⊥ c)", "relative_intensity": 3, "raman_active": true, "kinetic_energy": "S 88%"}, {"frequency_cm-1": 190, "symmetry": "E (⊥ c)", "relative_intensity": 4, "raman_active": true, "kinetic_energy": "S 93%"}, {"frequency_cm-1": 194, "symmetry": "A (∥ c)", "relative_intensity": 0, "raman_active": true, "kinetic_energy": "S 85%"}, {"frequency_cm-1": 201, "symmetry": "A (∥ c)", "relative_intensity": 2, "raman_active": true, "kinetic_energy": "S 88%"}, {"frequency_cm-1": 210, "symmetry": "A (∥ c)", "relative_intensity": 7, "raman_active": true, "kinetic_energy": "S 86%"}, {"frequency_cm-1": 211, "symmetry": "E (⊥ c)", "relative_intensity": 4, "raman_active": true, "kinetic_energy": "S 89%"}, {"frequency_cm-1": 221, "symmetry": "E (⊥ c)", "relative_intensity": 5, "raman_active": true, "kinetic_energy": "S 93%"}, {"frequency_cm-1": 228, "symmetry": "E (⊥ c)", "relative_intensity": 6, "raman_active": true, "kinetic_energy": "S 91%"}, {"frequency_cm-1": 232, "symmetry": "A (∥ c)", "relative_intensity": 7, "raman_active": true, "kinetic_energy": "S 74%, Al 21%"}, {"frequency_cm-1": 235, "symmetry": "A (∥ c)", "relative_intensity": 10, "raman_active": true, "kinetic_energy": "S 67%, Al 26%", "motion": "stretches Al–S"}, {"frequency_cm-1": 238, "symmetry": "A (∥ c)", "relative_intensity": 13, "raman_active": true, "kinetic_energy": "S 80%"}, {"frequency_cm-1": 261, "symmetry": "E (⊥ c)", "relative_intensity": 100, "raman_active": true, "kinetic_energy": "S 64%, Al 32%"}, {"frequency_cm-1": 266, "symmetry": "E (⊥ c)", "relative_intensity": 16, "raman_active": true, "kinetic_energy": "S 91%"}, {"frequency_cm-1": 267, "symmetry": "A (∥ c)", "relative_intensity": 9, "raman_active": true, "kinetic_energy": "S 92%"}, {"frequency_cm-1": 274, "symmetry": "A (∥ c)", "relative_intensity": 13, "raman_active": true, "kinetic_energy": "S 90%"}, {"frequency_cm-1": 278, "symmetry": "E (⊥ c)", "relative_intensity": 27, "raman_active": true, "kinetic_energy": "S 86%"}, {"frequency_cm-1": 280, "symmetry": "A (∥ c)", "relative_intensity": 7, "raman_active": true, "kinetic_energy": "S 90%"}, {"frequency_cm-1": 292, "symmetry": "A (∥ c)", "relative_intensity": 0, "raman_active": true, "kinetic_energy": "S 86%"}, {"frequency_cm-1": 298, "symmetry": "E (⊥ c)", "relative_intensity": 0, "raman_active": true, "kinetic_energy": "S 94%"}, {"frequency_cm-1": 329, "symmetry": "E (⊥ c)", "relative_intensity": 49, "raman_active": true, "kinetic_energy": "S 64%, Al 34%"}, {"frequency_cm-1": 355, "symmetry": "A (∥ c)", "relative_intensity": 0, "raman_active": true, "kinetic_energy": "S 98%"}, {"frequency_cm-1": 396, "symmetry": "A (∥ c)", "relative_intensity": 0, "raman_active": true, "kinetic_energy": "S 99%"}, {"frequency_cm-1": 431, "symmetry": "E (⊥ c)", "relative_intensity": 58, "raman_active": true, "kinetic_energy": "Al 58%, S 41%", "motion": "stretches Al–S"}, {"frequency_cm-1": 489, "symmetry": "A (∥ c)", "relative_intensity": 30, "raman_active": true, "kinetic_energy": "Al 60%, S 40%", "motion": "stretches Al–S"}, {"frequency_cm-1": 508, "symmetry": "E (⊥ c)", "relative_intensity": 40, "raman_active": true, "kinetic_energy": "Si 62%, S 37%", "motion": "stretches Si–S"}, {"frequency_cm-1": 543, "symmetry": "A (∥ c)", "relative_intensity": 31, "raman_active": true, "kinetic_energy": "Si 63%, S 37%", "motion": "stretches Si–S"}]}, "structure": {"cell": {"a": 10.287, "c": 5.895}, "sites": [["La", "3d", 0.1009, 0.2999, 0], ["La", "3d", 0.46, 0.4311, 0.5121], ["Al", "1a", 0, 0, 0.5855], ["Al", "1b", "1/3", "2/3", 0.7407], ["Si", "1c", "2/3", "1/3", 0.0915], ["S", "1a", 0, 0, 0.2122], ["S", "1c", "2/3", "1/3", 0.7348], ["S", "3d", 0.1032, 0.5817, 0.9683], ["S", "3d", 0.1818, 0.4349, 0.5103], ["S", "3d", 0.2312, 0.1468, 0.73], ["S", "3d", 0.4487, 0.1903, 0.2288]], "relaxed_in": "r²SCAN", "starting_structure": "a guess, made by putting other elements into another crystal's structure, and relaxing or resizing it with learned potentials"}, "ground_state": {"method": "r²SCAN", "program": "dft", "energy_above_hull_meV_per_atom": 0, "magnetic_order": "none"}, "notes_on_the_results": {"notes": ["The Born charges, as means over directions and each element's atoms, are 4.20 for La, 2.76 for Al, 2.86 for Si and −2.40 for S. A line's dipole needn't follow from the mean Born charges, since their principal values run from 3.30 to 5.25 for La and from −3.21 to −1.68 for S."]}, "run_times": {"this_property": ["r²SCAN DFPT Γ-point phonons, permittivity and Born charges with their ground state (23 atoms, 36 k-points, further k-points of its own for the field's response): 1.9 min on 16 vCPUs (AMD EPYC)."]}}